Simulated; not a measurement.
{"reaction": "Pt(CH3)(NH2)2Cp + NH3 → Pt(NH2)3Cp + CH4", "what": "Protolysis in the gas: the NH2 of NH3 takes the place of CH3 on Pt, and that leaves with its H.", "abbreviations": {"Cp": "cyclopentadienyl, C5H5"}, "about": "One reaction of two uncharged molecules in the gas. The first is a precursor for atomic layer or chemical vapour deposition, a fragment of one or the product of its earlier exchanges, and the other a co-reactant, etchant, by-product or radical that it may meet. Such reactions run where doses overlap, and are only analogues of those on a surface. The reaction was listed by rule, so the same pair may react faster in another way, and its molecules may never have been made. Each is taken as a monomer, though some, such as BH3 and many of Al's, dimerise. Formulas show which atoms are joined, and no multiple bonds.", "method": {"program": "PySCF 2.15.1, in Gaussian basis sets with density fitting. Elements beyond Kr have scalar-relativistic core potentials, and lighter ones no relativity.", "search": "The learned potential OrbMol-v2 searched each molecule's shapes, conformers and spins. It sought the path from random guesses with the bonds half made, and by drawing the free molecules together, and followed each saddle down on both sides. Isomers of one complex are taken to interconvert freely.", "structures": "The lowest few forms of each molecule and the lowest path's saddles were relaxed in ωB97X-D3(BJ), in def2-TZVP with def2-SVP on C and H. So were that path's intermediates, and the reactants' complex and the deepest one where the potential binds them by over 34 kJ/mol, in one whole spin. That functional also gave the harmonic vibrations (by finite differences), the dipoles, the Mayer bond orders and the Hirshfeld charges, whose free atoms are spherical, spin-restricted Hartree–Fock ones.", "energies": "Single points on those structures in def2-TZVPD, with no counterpoise correction. ωB97M-V is the main method, and each molecule has the spin that is lowest in it. Open shells are unrestricted, and so is a singlet saddle, pair's complex or molecule with a partly filled d shell, where ωB97X-D3(BJ) finds that lower. Those states were tested for stability only in that functional, from which the others start. The d⁰ molecules of Cr, Ru and Os were tested too, unless a doubt says otherwise, but are taken as open shells only where all four functionals prefer that by 8 kJ/mol or more, since exact exchange favours it. Other singlet molecules are restricted and untested. r²SCAN has no exact exchange, and usually puts barriers too low. Spin–orbit coupling is left out, but for the levels of free O, OH and halogen atoms, which are from separate first-order PBE0 runs in our DFT code.", "CCSD(T)": "On restricted Hartree–Fock orbitals with a frozen core, in def2-TZVPP, plus MP2's change on going to def2-QZVPP. It isn't extrapolated to a complete basis. Transition metals' outer s and p shells, and the d shells of Ga to Br and In to I, are correlated in these valence bases with no counterpoise correction, which overbinds their saddles and complexes (by up to 26 kJ/mol, or 39%, in a few tests in MP2).", "thermal_terms": "Ideal gases at 1 bar, of rigid rotors with unscaled harmonic vibrations, each in one conformer. The entropy of modes under about 100 cm⁻¹ is damped by Grimme's formula. All the methods share these terms.", "rates": "Transition-state theory from the free reactants over each saddle, with Eckart's tunnelling. That is in series with their meeting, as hard spheres 5 Å across, and with the products' parting, by detailed balance with such a meeting (or for a single product, with its falling apart at kT/h). They're forward rates, in the limit of high pressure, with any complex in a steady state. An error of 10 kJ/mol changes one eightfold at 300 °C. The shared entropies' error can be tenfold too, and isn't in the spread."}, "known_errors": ["Against measurements on small molecules, ωB97M-V missed three of our five marks. Its reaction enthalpies are off by 7 kJ/mol on average (8%) in 27 cases with no transition metal, which passed, and by 20 (24%) in 14 with one, which missed. Its 16 rates of abstraction are off threefold on average, which passed. Its 12 other rates are off twentyfold, and their changes between like cases by 106%, which missed. The worst are its only two of transition metals: Ti(NMe2)4 with NH3 is ten million times too slow, for no known reason, and Fe(CO)4 with H2, which changes spin, 20,000 times too fast. Its 20 activation energies are off by 7 kJ/mol (42%), which missed. In that order CCSD(T), which lacks that Ti case, is off by 6%, 16%, elevenfold, eightfold and 21%. Four more cases have no calculated rate. Nearly all the rates are of silanes and germanes, and none is of Mo, W, Ru, Rh or Ir, nor of an exchange between centres, a silylation, an addition to an oxo or a transfer of O.", "In 47 random cases with a rate, most of them small, a separate search from other random starts gave one over ten times higher in 1 (2%), by 300,000 times, and over ten times lower in 2.", "DFT refines only the potential's lowest saddle for a stage, unless that fails. "], "molecules": {"Pt(CH3)(NH2)2Cp": {"spin": "singlet", "reacting_bonds": ["Pt–C 2.04 Å, order 0.94"], "charges_e": ["Pt +0.56"], "dipole_D": 2.25, "symmetry_number": 1}, "NH3": {"spin": "singlet", "reacting_bonds": ["H–N 1.01 Å, order 1.00"], "dipole_D": 1.7, "symmetry_number": 3}, "Pt(NH2)3Cp": {"spin": "singlet", "other_spins_over_it_kJ_mol": {"triplet": {"ωB97M-V": 34.6, "PW6B95-D3(BJ)": 20.8, "PBE0-D3(BJ)": 7.7, "r²SCAN-D4": -13.5}}, "reacting_bonds": ["Pt–N 2.03 Å, order 0.90"], "charges_e": ["Pt +0.58"], "dipole_D": 3.03, "symmetry_number": 1}, "CH4": {"spin": "singlet", "reacting_bonds": ["H–C 1.10 Å, order 1.00"], "dipole_D": 0.0, "symmetry_number": 12}}, "reaction_enthalpy_at_298_K_kJ_mol": {"ωB97M-V": 33.4, "PW6B95-D3(BJ)": 29.4, "PBE0-D3(BJ)": 32.3, "r²SCAN-D4": 25.9, "CCSD(T)": 32.1, "range": "7.5 kJ/mol, 24% of their mean size", "signs": "agree"}, "of_which_zero_point_kJ_mol": 0.1, "reaction_entropy_at_298_K_J_mol_K": -18.3, "ωB97M-V_reaction_free_energy_at_1_bar_kJ_mol": {"100 °C": 40.3, "200 °C": 42.3, "300 °C": 44.4, "400 °C": 46.6}, "paths": [{"whole_spin": "singlet", "tries": 200, "path": "The lowest found. A lower one may exist.", "stages": [{"saddle_between": "the reactants' complex and the products' complex, by descents on the potential, whose saddle is like this one", "imaginary_mode_cm-1": "1330i", "enthalpy_over_the_free_reactants_at_298_K_kJ_mol": {"ωB97M-V": 170.7, "PW6B95-D3(BJ)": 176.7, "PBE0-D3(BJ)": 155.9, "r²SCAN-D4": 148.4, "range": "28.3 kJ/mol, 17% of their mean size", "signs": "agree"}, "of_which_zero_point_kJ_mol": -5.8, "entropy_at_298_K_J_mol_K": -153.1, "parting": ["Pt–C 2.30 Å, order 0.49", "H–N 1.44 Å, order 0.30"], "forming": ["Pt–N 2.08 Å, order 0.65", "H–C 1.33 Å, order 0.53"], "other_bonds_between_the_two": ["Pt–H 1.88 Å, order 0.14"], "charge_on_the_first_reactants_atoms_e": 0.08, "structure_Å": "Pt 0.00 0.00 0.00; C 1.60 1.60 0.39; H 1.22 2.39 1.05; H 2.35 2.06 -0.28; H 2.16 0.86 0.97; C -1.59 2.53 0.15; H -0.82 3.26 -0.06; C -1.36 1.24 0.89; H -0.94 1.40 1.89; C -2.72 0.61 0.94; H -2.92 -0.34 1.44; C -3.61 1.41 0.32; H -4.68 1.23 0.21; C -2.90 2.62 -0.17; H -3.38 3.45 -0.69; N 0.39 -1.00 1.68; H 0.65 -0.41 2.46; H -0.36 -1.59 2.00; N -1.09 -1.50 -0.59; H -1.87 -1.21 -1.17; H -1.45 -2.10 0.14; N 0.02 1.05 -1.80; H 0.90 1.47 -0.74; H 0.32 0.48 -2.58; H -0.84 1.53 -2.02"}], "lowest_complexes_found": [{"what": "the reactants' complex", "enthalpy_over_the_free_reactants_at_298_K_kJ_mol": {"ωB97M-V": -35.0, "PW6B95-D3(BJ)": -28.6, "PBE0-D3(BJ)": -44.8, "r²SCAN-D4": -48.3, "range": "19.7 kJ/mol, 50% of their mean size", "signs": "agree"}, "entropy_at_298_K_J_mol_K": -146.7, "parting": ["Pt–C 2.01 Å, order 1.04", "H–N 1.01 Å, order 0.94"], "forming": ["Pt–N 2.11 Å, order 0.55", "H–C 2.77 Å, order 0.00"], "charge_on_the_first_reactants_atoms_e": -0.22}]}], "rates": {"°C": [100, 200, 300, 400], "log10_rate_constant_cm3_per_molecule_and_s": {"ωB97M-V": [-37.7, -32.7, -29.4, -27.0], "PW6B95-D3(BJ)": [-38.5, -33.4, -30.0, -27.5], "PBE0-D3(BJ)": [-35.6, -31.1, -28.1, -25.9], "r²SCAN-D4": [-34.6, -30.3, -27.4, -25.3], "range": [3.9, 3.1, 2.6, 2.2]}, "ωB97M-V_log10_chance_per_collision": [-28.4, -23.5, -20.2, -17.9], "ωB97M-V_limited_at_300_°C_by": "a saddle", "ωB97M-V_tunnelling_factor_at_the_highest_saddle": [4.1, 2.2, 1.7, 1.4]}, "doubts": ["Some of these results are doubtful; see the notes after them."], "notes_on_the_results": {"doubts": ["Pt(NH2)3Cp is lower as a triplet in r²SCAN-D4 (14 kJ/mol), but every method's values are for the singlet."]}, "run_times": ["search over shapes, conformers and spins, with the learned potential OrbMol-v2, 4 runs (4 to 21 atoms): 9 to 273 s each on 4 vCPUs (AMD EPYC, Intel Xeon).", "ωB97X-D3(BJ) relaxations and vibrations, and single points in four functionals, in PySCF, 2 runs (20 to 21 atoms): 3,432 to 9,867 s each on 8 vCPUs (AMD EPYC, Intel Xeon).", "ωB97X-D3(BJ) relaxations and vibrations, and single points in four functionals, in PySCF, 2 runs (4 to 5 atoms): 15 to 16 s each on 4 vCPUs (AMD EPYC).", "search for a reaction's path, with the learned potential OrbMol-v2, 2 runs (25 atoms): 1,078 to 1,241 s each on 16 vCPUs (AMD EPYC).", "ωB97X-D3(BJ) saddle search and vibrations, and single points in four functionals, in PySCF (25 atoms): 2,954 s on 8 vCPUs (AMD EPYC).", "ωB97X-D3(BJ) relaxation of a complex, its vibrations, and single points in four functionals, in PySCF (25 atoms): 3,448 s on 8 vCPUs (AMD EPYC).", "CCSD(T) in a triple-zeta basis, and MP2 in that and a quadruple-zeta one, in PySCF, 2 runs (20 to 21 atoms): 7,561 to 9,505 s each on 32 vCPUs (AMD EPYC, Intel Xeon).", "CCSD(T) in a triple-zeta basis, and MP2 in that and a quadruple-zeta one, in PySCF, 2 runs (4 to 5 atoms): 7 to 8 s each on 4 vCPUs (AMD EPYC)."]}